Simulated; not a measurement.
{"material": "I-42d AgGaTe₂(101) on R-3m CuInO₂(01-12)", "family": "junctions of semiconductors and insulators", "design": {"substrate": "CuInO2", "film": "AgGaTe2", "fit": 1}, "method": "One abrupt interface between two stoichiometric slabs in vacuum, at 0 K, with the film strained to the substrate. Indices are on the axes of each space group's standard setting. Each crystal was relaxed beforehand in r²SCAN+rVV10 in VASP. The learned potential PET-MAD ranked its faces and endings, and with D3 chose the arrangement, and but for magnetic metals and some other magnets set the film's thinning and inner displacements and each slab's far face, which DFT holds as they are. r²SCAN+rVV10 in our DFT code (PAW, 480 eV, dipole correction) relaxed up to 6 Å on each side of the interface, and the same atoms of each slab alone, for up to three pairs of endings. The values are those of the pair with the highest work of separation less the cost of its two cuts, which is the potential's less what the bare slabs gain in DFT. Band edges are those of the unstrained bulk crystals in HSE06, plus any spin–orbit shift from r²SCAN in VASP, lined up by the atoms' potentials in each slab's middle, and followed to the interface along any field there.", "check_against_measurements": {"summary": "The valence offsets were compared with published measurements on 103 pairs, whatever face was measured, and the conduction offsets on 40, many of them derived from measured gaps. They were 0.91 and 0.93 eV off (root mean square). Half of the valence offsets were within 0.38 eV, but 19 missed by over 1 eV, and the worst by 3.9 eV. Sorted afterwards, those with a face that is said to be made neutral by a partly filled plane, or with a warning of a field, did no better than predicting no change, and those with a gap of over 6 eV were about 1.2 eV off. The work and the dipole are unchecked. About a fifth of the library was added after this comparison: most of its magnets, ordered alloys and semimetals, every crystal of over 24 atoms, and those with Pr, Nd or a noble gas.", "properties": {"valence offset": {"bar": "missed, with a mean error in a change of 0.92 eV, against a bar of 0.35 and 1.76 for predicting no change", "least_change_taken_as_resolved": "0.95 eV"}, "conduction offset": {"bar": "missed, with a mean error in a change of 0.70 eV, against a bar of 0.35 and 1.42 for predicting no change", "least_change_taken_as_resolved": "0.95 eV"}}}, "known_limit": "Our DFT code often warns that a k-mesh, which is shifted off Γ, lacks the crystal's symmetry. For 107 bulk crystals with that warning, the HSE06 gaps were within 0.1 eV of VASP's. Its effect on the slabs is untested.", "warnings": ["Nothing tests how far the two crystals would react in time, or whether this interface could be grown. Other faces, endings or oxygen contents can give very different values."], "substrate": {"formula": "CuInO2", "space_group": "R-3m", "lattice_lengths_A": [3.299, 3.299, 17.358], "face": "(01-12)", "cells_in_the_ending": 1, "outer_planes_before_relaxing": "O, CuIn at 0.6 Å, O at 1.1 Å, O at 2.7 Å", "on_the_relaxed_bare_face": "each element's outermost atom lies at a depth of 0.0 Å for O, 0.6 Å for Cu and 0.6 Å for In", "hse06_gap_eV": 1.69, "r2scan_rvv10_gap_without_spin_orbit_coupling_eV": 0.66, "spin_orbit_coupling_included": true, "bare_ionisation_energy_eV": 5.67, "bare_electron_affinity_eV": 3.98}, "film": {"formula": "AgGaTe2", "space_group": "I-42d", "lattice_lengths_A": [6.32, 6.32, 12.068], "face": "(101)", "cells_in_the_ending": 1, "outer_planes_before_relaxing": "Te, Ga at 0.6 Å, Te at 1.3 Å, Ga at 2.0 Å", "on_the_relaxed_bare_face": "each element's outermost atom lies at a depth of 0.0 Å for Te, 1.2 Å for Ga and 3.3 Å for Ag", "note": "The lattice lengths are the unstrained crystal's, and the bare levels the strained film's.", "hse06_gap_eV": 1.06, "r2scan_rvv10_gap_without_spin_orbit_coupling_eV": 0.77, "spin_orbit_coupling_included": true, "bare_ionisation_energy_eV": 5.16, "bare_electron_affinity_eV": 4.1}, "fit": "2 cells of AgGaTe₂(101) on 4 of CuInO₂(01-12), with [010] along [01-1-1], in 80.4 Å² and 208 atoms; the film is strained by −3.1% and −3.6% in the plane and +3.7% along its normal", "values": {"valence_offset_eV": 0.6, "conduction_offset_eV": -0.03, "work_of_separation_J_per_m2": 0.57, "shortest_distance_across_A": 1.92, "interface_dipole_eV": 0.09, "alignment": "between types I and II, as the two conduction edges are nearly level"}, "standard_errors": {"work_of_separation_J_per_m2": 0.02, "valence_offset_eV": 0.08, "conduction_offset_eV": 0.08, "interface_dipole_eV": 0.01, "shortest_distance_across_A": 0.21}, "definitions": {"valence_offset_eV": "The film's valence edge less the substrate's.", "conduction_offset_eV": "The film's conduction edge less the substrate's.", "work_of_separation_J_per_m2": "The energy to part the interface into two relaxed slabs, with the film still strained.", "shortest_distance_across_A": "The shortest distance between an atom of the substrate and one of the film.", "interface_dipole_eV": "How far joining raises the film's levels against the substrate's, from where a common vacuum level puts them.", "standard_errors": "Rough allowances for tied endings, a field in a slab, charge in r²SCAN's bands or a semimetal's gap on the k-mesh. They aren't statistical, and leave out the method's own error."}, "search": ["the learned potential PET-MAD, with D3's dispersion, relaxed 32 placings of 2 pairs of endings, and has a work of separation of 0.52 J/m² for this one", "CuInO₂ ends, before relaxing and in one cell of its face, in O, CuIn at 0.6 Å, O at 1.1 Å, O at 2.7 Å", "AgGaTe₂ ends, before relaxing and in one cell of its face, in Te, Ga at 0.6 Å, Te at 1.3 Å, Ga at 2.0 Å"], "other_endings": ["in the same DFT with AgGaTe₂ ending in Ag, Te at 0.7 Å, Ag at 1.4 Å, Te at 2.2 Å, which ranks 0.03 J/m² behind: valence offset +0.76 eV, conduction offset +0.13 eV, dipole +0.12 eV and work of separation 0.54 J/m², with a bare ionisation energy of 5.03 eV for AgGaTe₂ and Ag–O nearest across (its joined cell's furthest atom, of Ag, moved 1.54 Å; less sure, for a rearranged joined cell)", "another pair of endings ties with the first, in this ranking or in the potential's alone, so its values could have come first"], "bonding": "shortest distance across 1.92 Å (Ga–O, the film's atom first); contacts within 1.17 times their covalent radii and 0.7 Å of both atoms' shortest: Ga–O 1.2 per nm² at 1.92 Å, Te–Cu 1.2 per nm² at 2.90 Å, Te–In 2.5 per nm² at 2.92–3.14 Å", "structure": {"cell_A": [[0.0, 6.091, 0.0], [-13.197, 0.0, 0.0], [0.0, 0.0, 60.48]], "symbols": "O Cu In O O Cu In O O Cu In O O Cu In O O Cu In O O Cu In O O Cu In O O Cu In O O Cu In O O Cu In O O Cu In O O Cu In O O Cu In O O Cu In O O Cu In O O Cu In O O Cu In O O Cu In O O Cu In O O Cu In O O Cu In O O Cu In O O Cu In O O Cu In O O Cu In O O Cu In O O Cu In O O Cu In O O Cu In O O Cu In O O Cu In O O Cu In O O Cu In O O Cu In O O Cu In O O Cu In O Ag Te Ag Te Ga Te Ga Te Ag Te Ag Te Ga Te Ga Te Ag Te Ag Te Ga Te Ga Te Ag Te Ag Te Ga Te Ga Te Ag Te Ag Te Ga Te Ga Te Ag Te Ag Te Ga Te Ga Te Ag Te Ag Te Ga Te Ga Te Ag Te Ag Te Ga Te Ga Te", "substrate_atoms": 144, "positions_from_the_learned_potential_A": [[-6.6, 0.64, 7.03], [-6.6, 5.0, 7.63], [-8.25, 1.77, 7.64], [-6.6, 3.21, 8.06], [-8.25, 1.6, 9.78], [-8.25, 5.95, 10.35], [-6.6, 2.92, 10.25], [-8.25, 4.2, 10.84], [-6.6, 2.47, 12.39], [-6.6, 0.73, 12.97], [-8.25, 3.78, 12.97], [-6.6, 5.08, 13.54], [-8.25, 3.36, 15.11], [-8.25, 1.62, 15.68], [-6.6, 4.67, 15.68], [-8.25, 5.98, 16.25], [-6.6, 4.26, 17.82], [-6.6, 2.52, 18.39], [-8.25, 5.56, 18.39], [-6.6, 0.78, 18.97], [-8.25, 5.15, 20.54], [-8.25, 3.41, 21.11], [-6.6, 0.37, 21.11], [-8.25, 1.67, 21.68], [-6.6, 6.04, 23.25], [-6.6, 4.3, 23.82], [-8.25, 1.26, 23.82], [-9.9, 2.57, 24.39], [-8.24, 0.85, 25.95], [-8.25, 5.2, 26.48], [-6.6, 2.17, 26.53], [-8.25, 3.47, 27.03], [-6.61, 1.8, 28.67], [-9.97, 0.04, 29.09], [-8.27, 3.28, 29.21], [-9.97, 4.42, 29.65], [-3.3, 0.64, 7.03], [-3.3, 5.0, 7.63], [-4.95, 1.77, 7.64], [-3.3, 3.21, 8.06], [-4.95, 1.6, 9.78], [-4.95, 5.95, 10.35], [-3.3, 2.92, 10.25], [-4.95, 4.2, 10.84], [-3.3, 2.47, 12.39], [-3.3, 0.73, 12.97], [-4.95, 3.78, 12.97], [-3.3, 5.08, 13.54], [-4.95, 3.36, 15.11], [-4.95, 1.62, 15.68], [-3.3, 4.67, 15.68], [-4.95, 5.98, 16.25], [-3.3, 4.26, 17.82], [-3.3, 2.52, 18.39], [-4.95, 5.56, 18.39], [-3.3, 0.78, 18.97], [-4.95, 5.15, 20.54], [-4.95, 3.41, 21.11], [-3.3, 0.37, 21.11], [-4.95, 1.67, 21.68], [-3.3, 6.04, 23.25], [-3.3, 4.3, 23.82], [-4.95, 1.26, 23.82], [-6.6, 2.57, 24.39], [-4.95, 0.85, 25.96], [-4.9, 5.22, 26.58], [-3.29, 2.13, 26.53], [-4.9, 3.46, 27.06], [-3.38, 1.67, 28.7], [-6.46, 0.01, 29.03], [-4.96, 3.09, 29.18], [-6.49, 4.39, 29.6], [-0.0, 0.64, 7.03], [-13.2, 5.0, 7.63], [-1.65, 1.77, 7.64], [-13.2, 3.21, 8.06], [-1.65, 1.6, 9.78], [-1.65, 5.95, 10.35], [-0.0, 2.92, 10.25], [-1.65, 4.2, 10.84], [-0.0, 2.47, 12.39], [-0.0, 0.73, 12.97], [-1.65, 3.78, 12.97], [-0.0, 5.08, 13.54], [-1.65, 3.36, 15.11], [-1.65, 1.62, 15.68], [-0.0, 4.67, 15.68], [-1.65, 5.98, 16.25], [-0.0, 4.26, 17.82], [-0.0, 2.52, 18.39], [-1.65, 5.56, 18.39], [-0.0, 0.78, 18.97], [-1.65, 5.15, 20.54], [-1.65, 3.41, 21.11], [-0.0, 0.37, 21.11], [-1.65, 1.67, 21.68], [-0.0, 6.04, 23.25], [-0.0, 4.3, 23.82], [-1.65, 1.26, 23.82], [-3.3, 2.57, 24.39], [-1.66, 0.8, 25.97], [-1.68, 5.17, 26.63], [-0.01, 2.14, 26.52], [-1.69, 3.41, 27.17], [-13.1, 1.63, 28.59], [-3.4, 5.92, 29.09], [-1.62, 2.82, 29.33], [-3.29, 4.22, 30.03], [-9.9, 0.64, 7.03], [-9.9, 5.0, 7.63], [-11.55, 1.77, 7.64], [-9.9, 3.21, 8.06], [-11.55, 1.6, 9.78], [-11.55, 5.95, 10.35], [-9.9, 2.92, 10.25], [-11.55, 4.2, 10.84], [-9.9, 2.47, 12.39], [-9.9, 0.73, 12.97], [-11.55, 3.78, 12.97], [-9.9, 5.08, 13.54], [-11.55, 3.36, 15.11], [-11.55, 1.62, 15.68], [-9.9, 4.67, 15.68], [-11.55, 5.98, 16.25], [-9.9, 4.26, 17.82], [-9.9, 2.52, 18.39], [-11.55, 5.56, 18.39], [-9.9, 0.78, 18.97], [-11.55, 5.15, 20.54], [-11.55, 3.41, 21.11], [-9.9, 0.37, 21.11], [-11.55, 1.67, 21.68], [-9.9, 6.04, 23.25], [-9.9, 4.3, 23.82], [-11.55, 1.26, 23.82], [-13.2, 2.57, 24.39], [-11.54, 0.84, 25.94], [-11.56, 5.2, 26.48], [-9.9, 2.14, 26.54], [-11.56, 3.45, 27.0], [-9.89, 1.82, 28.7], [-0.01, 5.91, 29.01], [-11.56, 3.16, 29.16], [-0.09, 4.19, 29.65], [-10.26, 5.22, 52.71], [-8.77, 1.13, 53.45], [-7.44, 5.31, 52.07], [-11.52, 3.32, 51.41], [-9.36, 1.85, 51.01], [-7.41, 3.37, 50.16], [-11.96, 4.96, 49.41], [-9.96, 0.42, 48.86], [-7.91, 4.91, 47.96], [-12.49, 3.57, 47.25], [-10.48, 1.85, 46.55], [-8.46, 3.48, 45.68], [-6.49, 1.9, 45.1], [-11.09, 0.34, 44.35], [-9.09, 4.95, 43.61], [-7.1, 0.43, 43.03], [-11.67, 1.86, 42.15], [-9.65, 3.57, 41.45], [-7.64, 1.85, 40.75], [-12.22, 0.43, 39.87], [-10.24, 4.95, 39.29], [-8.25, 0.34, 38.55], [-6.25, 4.95, 37.8], [-10.86, 3.47, 37.22], [-8.72, 1.99, 36.33], [-6.56, 3.52, 35.64], [-11.65, 4.71, 34.9], [-9.31, 0.04, 34.45], [-7.14, 4.98, 33.5], [-11.96, 3.4, 32.51], [-9.88, 2.1, 33.13], [-7.74, 2.89, 32.04], [-3.66, 2.17, 52.71], [-2.17, 4.18, 53.45], [-0.84, 2.26, 52.07], [-4.92, 0.28, 51.41], [-2.77, 4.89, 51.01], [-0.81, 0.33, 50.16], [-5.36, 1.91, 49.41], [-3.36, 3.47, 48.86], [-1.32, 1.86, 47.96], [-5.89, 0.53, 47.25], [-3.88, 4.9, 46.55], [-1.86, 0.43, 45.68], [-13.08, 4.95, 45.1], [-4.49, 3.38, 44.35], [-2.49, 1.91, 43.61], [-0.51, 3.47, 43.03], [-5.07, 4.91, 42.15], [-3.05, 0.53, 41.45], [-1.04, 4.9, 40.75], [-5.62, 3.48, 39.87], [-3.65, 1.9, 39.29], [-1.65, 3.38, 38.55], [-12.85, 1.91, 37.8], [-4.26, 0.43, 37.22], [-2.24, 4.9, 36.31], [-0.22, 0.57, 35.62], [-4.67, 1.59, 34.72], [-2.8, 3.55, 33.98], [-0.76, 2.03, 33.54], [-5.33, 0.35, 32.33], [-3.23, 5.0, 31.81], [-1.23, 0.58, 31.43]], "relaxed_positions_A": [[-6.6, 0.64, 7.03], [-6.6, 5.0, 7.63], [-8.25, 1.77, 7.64], [-6.6, 3.21, 8.06], [-8.25, 1.6, 9.78], [-8.25, 5.95, 10.35], [-6.6, 2.92, 10.25], [-8.25, 4.2, 10.84], [-6.6, 2.47, 12.39], [-6.6, 0.73, 12.97], [-8.25, 3.78, 12.97], [-6.6, 5.08, 13.54], [-8.25, 3.36, 15.11], [-8.25, 1.62, 15.68], [-6.6, 4.67, 15.68], [-8.25, 5.98, 16.25], [-6.6, 4.26, 17.82], [-6.6, 2.52, 18.39], [-8.25, 5.56, 18.39], [-6.6, 0.78, 18.97], [-8.25, 5.15, 20.54], [-8.25, 3.41, 21.11], [-6.6, 0.37, 21.11], [-8.25, 1.67, 21.68], [-6.6, 6.04, 23.25], [-6.6, 4.3, 23.82], [-8.25, 1.26, 23.82], [-9.9, 2.57, 24.39], [-8.24, 0.86, 25.96], [-8.25, 5.21, 26.48], [-6.6, 2.17, 26.53], [-8.25, 3.47, 27.05], [-6.61, 1.8, 28.68], [-9.97, 0.05, 29.13], [-8.26, 3.29, 29.21], [-9.97, 4.43, 29.67], [-3.3, 0.64, 7.03], [-3.3, 5.0, 7.63], [-4.95, 1.77, 7.64], [-3.3, 3.21, 8.06], [-4.95, 1.6, 9.78], [-4.95, 5.95, 10.35], [-3.3, 2.92, 10.25], [-4.95, 4.2, 10.84], [-3.3, 2.47, 12.39], [-3.3, 0.73, 12.97], [-4.95, 3.78, 12.97], [-3.3, 5.08, 13.54], [-4.95, 3.36, 15.11], [-4.95, 1.62, 15.68], [-3.3, 4.67, 15.68], [-4.95, 5.98, 16.25], [-3.3, 4.26, 17.82], [-3.3, 2.52, 18.39], [-4.95, 5.56, 18.39], [-3.3, 0.78, 18.97], [-4.95, 5.15, 20.54], [-4.95, 3.41, 21.11], [-3.3, 0.37, 21.11], [-4.95, 1.67, 21.68], [-3.3, 6.04, 23.25], [-3.3, 4.3, 23.82], [-4.95, 1.26, 23.82], [-6.6, 2.57, 24.39], [-4.95, 0.86, 25.97], [-4.9, 5.22, 26.57], [-3.29, 2.13, 26.53], [-4.9, 3.47, 27.06], [-3.37, 1.68, 28.72], [-6.47, 0.02, 29.05], [-4.96, 3.09, 29.17], [-6.48, 4.4, 29.64], [-0.0, 0.64, 7.03], [-13.2, 5.0, 7.63], [-1.65, 1.77, 7.64], [-13.2, 3.21, 8.06], [-1.65, 1.6, 9.78], [-1.65, 5.95, 10.35], [-0.0, 2.92, 10.25], [-1.65, 4.2, 10.84], [0.0, 2.47, 12.39], [0.0, 0.73, 12.97], [-1.65, 3.78, 12.97], [0.0, 5.08, 13.54], [-1.65, 3.36, 15.11], [-1.65, 1.62, 15.68], [0.0, 4.67, 15.68], [-1.65, 5.98, 16.25], [0.0, 4.26, 17.82], [0.0, 2.52, 18.39], [-1.65, 5.56, 18.39], [0.0, 0.78, 18.97], [-1.65, 5.15, 20.54], [-1.65, 3.41, 21.11], [0.0, 0.37, 21.11], [-1.65, 1.67, 21.68], [0.0, 6.04, 23.25], [0.0, 4.3, 23.82], [-1.65, 1.26, 23.82], [-3.3, 2.57, 24.39], [-1.66, 0.81, 25.97], [-1.67, 5.18, 26.64], [-0.01, 2.15, 26.52], [-1.69, 3.41, 27.18], [-13.11, 1.62, 28.59], [-3.41, 5.92, 29.1], [-1.61, 2.83, 29.31], [-3.29, 4.22, 30.05], [-9.9, 0.64, 7.03], [-9.9, 5.0, 7.63], [-11.55, 1.77, 7.64], [-9.9, 3.21, 8.06], [-11.55, 1.6, 9.78], [-11.55, 5.95, 10.35], [-9.9, 2.92, 10.25], [-11.55, 4.2, 10.84], [-9.9, 2.47, 12.39], [-9.9, 0.73, 12.97], [-11.55, 3.78, 12.97], [-9.9, 5.08, 13.54], [-11.55, 3.36, 15.11], [-11.55, 1.62, 15.68], [-9.9, 4.67, 15.68], [-11.55, 5.98, 16.25], [-9.9, 4.26, 17.82], [-9.9, 2.52, 18.39], [-11.55, 5.56, 18.39], [-9.9, 0.78, 18.97], [-11.55, 5.15, 20.54], [-11.55, 3.41, 21.11], [-9.9, 0.37, 21.11], [-11.55, 1.67, 21.68], [-9.9, 6.04, 23.25], [-9.9, 4.3, 23.82], [-11.55, 1.26, 23.82], [-13.2, 2.57, 24.39], [-11.54, 0.85, 25.94], [-11.56, 5.2, 26.49], [-9.9, 2.15, 26.53], [-11.56, 3.46, 27.01], [-9.89, 1.83, 28.71], [0.01, 5.89, 28.94], [-11.55, 3.16, 29.14], [-0.09, 4.19, 29.66], [-10.24, 5.23, 52.71], [-8.75, 1.15, 53.45], [-7.42, 5.32, 52.07], [-11.5, 3.34, 51.42], [-9.34, 1.86, 51.01], [-7.39, 3.39, 50.16], [-11.94, 4.97, 49.42], [-9.94, 0.44, 48.87], [-7.89, 4.92, 47.96], [-12.47, 3.59, 47.26], [-10.46, 1.87, 46.56], [-8.44, 3.49, 45.68], [-6.47, 1.92, 45.1], [-11.07, 0.35, 44.36], [-9.07, 4.97, 43.61], [-7.08, 0.44, 43.03], [-11.65, 1.88, 42.16], [-9.63, 3.59, 41.45], [-7.62, 1.87, 40.75], [-12.2, 0.45, 39.88], [-10.22, 4.97, 39.3], [-8.23, 0.35, 38.55], [-6.23, 4.97, 37.81], [-10.84, 3.49, 37.23], [-8.7, 1.98, 36.34], [-6.57, 3.55, 35.64], [-11.66, 4.73, 34.92], [-9.33, 0.08, 34.44], [-7.15, 5.02, 33.5], [-11.99, 3.45, 32.52], [-9.92, 2.12, 33.08], [-7.75, 2.91, 32.05], [-3.64, 2.19, 52.71], [-2.15, 4.2, 53.45], [-0.82, 2.28, 52.07], [-4.9, 0.29, 51.42], [-2.75, 4.91, 51.01], [-0.79, 0.34, 50.16], [-5.34, 1.93, 49.42], [-3.34, 3.48, 48.87], [-1.29, 1.88, 47.96], [-5.87, 0.54, 47.26], [-3.86, 4.91, 46.56], [-1.84, 0.45, 45.68], [-13.06, 4.97, 45.1], [-4.47, 3.4, 44.36], [-2.47, 1.92, 43.61], [-0.49, 3.49, 43.03], [-5.05, 4.92, 42.16], [-3.03, 0.54, 41.45], [-1.02, 4.91, 40.75], [-5.6, 3.49, 39.88], [-3.63, 1.92, 39.3], [-1.63, 3.4, 38.55], [-12.83, 1.92, 37.81], [-4.24, 0.44, 37.23], [-2.23, 4.9, 36.31], [-0.22, 0.59, 35.64], [-4.68, 1.59, 34.71], [-2.82, 3.57, 33.99], [-0.8, 2.05, 33.54], [-5.32, 0.36, 32.33], [-3.2, 5.02, 31.8], [-1.18, 0.58, 31.46]], "largest_force_eV_per_A": 0.063}, "run_times": ["structure search with the learned potential PET-MAD and D3 (208 atoms): 436 s on 16 vCPUs (AMD EPYC).", "r²SCAN+rVV10 potentials and edges of a bulk crystal in our DFT code, 2 runs (4 to 8 atoms): 5 to 8 s each on 16 vCPUs (AMD EPYC).", "HSE06 band edges of a bulk crystal in our DFT code, 2 runs (4 to 8 atoms): 9 to 13 s each on 16 vCPUs (AMD EPYC).", "r²SCAN+rVV10 relaxation of a slab in our DFT code, 5 runs (64 to 208 atoms): 177 to 1,770 s each on 16 vCPUs (AMD EPYC, Intel Xeon).", "r²SCAN+rVV10 single point of a slab in our DFT code, 5 runs (64 to 208 atoms): 69 to 608 s each on 16 vCPUs (AMD EPYC, Intel Xeon)."]}